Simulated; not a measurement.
{"material": "Pm-3m HoTl(111) on P-3c1 Mg₄Ta₂O₉(0001)", "family": "metals on semiconductors and insulators", "design": {"substrate": "Mg4Ta2O9", "film": "HoTl", "fit": 1}, "method": "One abrupt interface between two stoichiometric slabs in vacuum, at 0 K, with the film strained to the substrate. Indices are on the axes of each space group's standard setting. Each crystal was relaxed beforehand in r²SCAN+rVV10 in VASP. The learned potential PET-MAD ranked its faces and endings, and with D3 chose the arrangement, and but for magnetic metals and some other magnets set the film's thinning and inner displacements and each slab's far face, which DFT holds as they are. r²SCAN+rVV10 in our DFT code (PAW, 480 eV, dipole correction) relaxed up to 6 Å on each side of the interface, and the same atoms of each slab alone, for up to three pairs of endings. The values are those of the pair with the highest work of separation less the cost of its two cuts, which is the potential's less what the bare slabs gain in DFT. Band edges are those of the unstrained bulk crystals in HSE06, plus any spin–orbit shift from r²SCAN in VASP, lined up by the atoms' potentials in each slab's middle, and followed to the interface along any field there.", "check_against_measurements": {"summary": "The barriers were compared with published measurements on 249 pairs, whatever face was measured and with a pair's two barriers related by its measured gap, and were 0.45 eV off for electrons and 0.53 for holes (root mean square), with the largest misses on wide gaps. Their differences between two substrates under one metal beat predicting none, though for electrons only narrowly without the gaps of over 5 eV, but those between two metals on one substrate didn't: they were 0.44 eV off against 0.38, though 70% of those measured at 0.2 eV or more had the right sign. The works were compared with those of 62 pairs, mostly from liquid drops on ceramics or glass and then raised by 28% (the median by which the solid metals' calculated surface energies exceed their liquids' measured surface tensions), and were 0.76 J/m² too high on average, most of all on nitrides, SiC and diamond, and their differences were worse than predicting none (1.04 against 0.54 J/m²). The dipole is unchecked. Where two metals' barriers were calculated to differ by 0.65 eV or more, the measured difference was typically a third of that, so a ranking of metals is the calculation's, and may not hold in real contacts. The 25 electron barriers that were calculated at 0.6 eV or less, with 1.5 eV or more for holes, were 0.5 eV too low on average. About a fifth of the library was added after this comparison: most of its magnets, ordered alloys and semimetals, every crystal of over 24 atoms, and those with Pr, Nd or a noble gas. Eleven electron barriers with those metals, seven of them Cr's, were then 0.77 eV off, or 0.43 without Cr on BN, which was 2.2 eV too low. Three more were stopped unfinished.", "properties": {"electron barrier": {"bar": "missed, with an error in a change of substrate of 0.63 eV, against a bar of 0.40 and 1.31 for predicting no change", "least_change_taken_as_resolved": "0.65 eV"}, "hole barrier": {"bar": "missed, with an error in a change of substrate of 0.80 eV, against a bar of 0.40 and 1.71 for predicting no change", "least_change_taken_as_resolved": "0.8 eV"}}, "failed": {"a barrier's change between two metals on one substrate": "an error of 0.44 eV, against a bar of 0.40 and 0.38 for predicting no change", "work of separation": "an error in a change of 1.04 J/m², against a bar of 0.45 and 0.54 for predicting no change"}}, "known_limit": "Against measurements of liquid metals on crystals with a gap, this method's works of separation did worse than predicting no change. They are those of ideal, clean faces, and can be many times the measured ones, above all on diamond, SiC and nitrides. Where our DFT code holds a lanthanide's 4f shell in the core, it uses pslibrary's PAW files with an added f projector. That projector was set by agreement with VASP, so a repeat in VASP isn't wholly independent.", "warnings": ["The 4f electrons of Ho are held in the core, as for a trivalent atom, by pslibrary's PAW files with an added f projector that was set by agreement with VASP.", "Only those faces of Mg₄Ta₂O₉ that have small cells were tried, so it may have one of lower energy.", "Nothing tests how far the two crystals would react in time, or whether this interface could be grown. Other faces, endings or oxygen contents can give very different values."], "substrate": {"formula": "Mg4Ta2O9", "space_group": "P-3c1", "lattice_lengths_A": [5.135, 5.135, 13.96], "face": "(0001)", "cells_in_the_ending": 1, "outer_planes_before_relaxing": "Mg, O₃ at 1.0 Å, Ta at 1.8 Å, Mg at 2.4 Å", "on_the_relaxed_bare_face": "each element's outermost atom lies at a depth of 0.0 Å for Mg, 0.3 Å for O and 1.2 Å for Ta", "hse06_gap_eV": 5.89, "r2scan_rvv10_gap_without_spin_orbit_coupling_eV": 4.82, "spin_orbit_coupling_included": true, "bare_ionisation_energy_eV": 6.44, "bare_electron_affinity_eV": 0.55}, "film": {"formula": "HoTl", "space_group": "Pm-3m", "lattice_lengths_A": [3.731, 3.731, 3.731], "face": "(111)", "cells_in_the_ending": 1, "outer_planes_before_relaxing": "Ho, Tl at 1.1 Å, Ho at 2.2 Å", "on_the_relaxed_bare_face": "each element's outermost atom lies at a depth of 0.0 Å for Ho and 0.6 Å for Tl", "note": "The lattice lengths are the unstrained crystal's, and the bare levels the strained film's.", "bare_work_function_eV": 2.85}, "fit": "1 cell of HoTl(111) on 1 of Mg₄Ta₂O₉(0001), with [1-10] along [11-20], in 22.8 Å² and 57 atoms; the film is strained by −2.7% and −2.7% in the plane and +3.5% along its normal", "values": {"electron_barrier_eV": 0.58, "hole_barrier_eV": 5.3, "work_of_separation_J_per_m2": 2.32, "shortest_distance_across_A": 2.41, "interface_dipole_eV": 1.72}, "standard_errors": {}, "definitions": {"electron_barrier_eV": "The substrate's conduction edge less the Fermi level.", "hole_barrier_eV": "The Fermi level less the substrate's valence edge.", "work_of_separation_J_per_m2": "The energy to part the interface into two relaxed slabs, with the film still strained.", "shortest_distance_across_A": "The shortest distance between an atom of the substrate and one of the film.", "interface_dipole_eV": "How far joining raises the film's levels against the substrate's, from where a common vacuum level puts them."}, "search": ["the learned potential PET-MAD, with D3's dispersion, relaxed 32 placings of 2 pairs of endings, and has a work of separation of 2.15 J/m² for this one", "Mg₄Ta₂O₉ ends, before relaxing and in one cell of its face, in Mg, O₃ at 1.0 Å, Ta at 1.8 Å, Mg at 2.4 Å", "HoTl ends, before relaxing and in one cell of its face, in Ho, Tl at 1.1 Å, Ho at 2.2 Å", "the potential has no spin, and was given Y in place of Ho"], "other_endings": ["in the same DFT with HoTl ending in Tl, Ho at 1.1 Å, Tl at 2.2 Å, which ranks 1.01 J/m² behind: electron barrier 1.19 eV, hole barrier 4.70 eV, dipole +2.49 eV and work of separation 1.30 J/m², with a bare work function of 4.23 eV for HoTl and Ho–O nearest across (its joined cell's furthest atom, of Ho, moved 1.61 Å; less sure, for a rearranged joined cell)"], "bonding": "shortest distance across 2.41 Å (Ho–O, the film's atom first); contacts within 1.17 times their covalent radii and 0.7 Å of both atoms' shortest: Ho–O 13.1 per nm² at 2.41 Å, Ho–Mg 4.4 per nm² at 3.29 Å", "structure": {"cell_A": [[5.135, 0.0, 0.0], [-2.568, 4.447, 0.0], [0.0, 0.0, 48.0]], "symbols": "Mg O O O Ta Mg O O O Mg Ta O O O Mg Mg O O O Ta Mg O O O Mg Ta O O O Mg Mg O O O Ta Mg O O O Mg Ta O O O Mg Tl Ho Tl Ho Tl Ho Tl Ho Tl Ho Tl Ho", "substrate_atoms": 45, "positions_from_the_learned_potential_A": [[-0.0, 2.96, 7.3], [4.19, 1.39, 7.68], [1.68, 0.12, 7.69], [1.84, 2.93, 7.69], [2.57, 4.44, 8.52], [2.57, 1.48, 9.05], [3.32, 3.15, 10.01], [0.75, 1.3, 10.0], [1.07, 4.44, 10.0], [-0.0, 2.96, 10.87], [-2.57, 4.45, 11.5], [1.6, 3.02, 12.32], [-0.85, 4.32, 12.32], [-0.75, 1.55, 12.32], [2.57, 1.48, 13.27], [0.0, 2.96, 13.72], [0.97, 1.42, 14.68], [3.42, 0.13, 14.68], [3.32, 2.9, 14.68], [0.0, 0.0, 15.49], [2.57, 1.48, 16.15], [-0.74, 1.29, 16.99], [1.82, 3.16, 16.99], [1.49, 0.0, 16.99], [0.0, 2.96, 17.82], [0.0, 0.0, 18.49], [-1.6, 3.02, 19.3], [0.85, 4.32, 19.3], [0.75, 1.55, 19.3], [2.57, 1.48, 20.25], [0.0, 2.96, 20.7], [4.17, 1.42, 21.66], [1.72, 0.13, 21.66], [1.82, 2.9, 21.66], [2.57, 4.45, 22.44], [2.57, 1.48, 23.11], [3.3, 3.16, 23.98], [0.75, 1.28, 23.97], [3.65, 0.01, 23.97], [-0.0, 2.97, 24.8], [-0.0, 0.0, 25.44], [1.58, 3.04, 26.28], [-0.86, 4.3, 26.28], [-0.72, 1.56, 26.28], [2.57, 1.49, 27.1], [2.57, 1.49, 40.7], [0.0, 0.0, 39.72], [-0.0, 2.97, 38.76], [2.57, 1.48, 37.39], [0.0, 0.0, 36.29], [0.0, 2.97, 35.13], [2.57, 1.48, 34.01], [0.0, 0.0, 32.86], [0.0, 2.97, 31.7], [2.57, 1.48, 30.49], [0.01, 0.0, 29.35], [0.0, 2.97, 28.11]], "relaxed_positions_A": [[-0.0, 2.96, 7.3], [4.19, 1.39, 7.68], [1.68, 0.12, 7.69], [1.84, 2.93, 7.69], [2.57, 4.44, 8.52], [2.57, 1.48, 9.05], [3.32, 3.15, 10.01], [0.75, 1.3, 10.0], [1.07, 4.44, 10.0], [-0.0, 2.96, 10.87], [-2.57, 4.45, 11.5], [1.6, 3.02, 12.32], [-0.85, 4.32, 12.32], [-0.75, 1.55, 12.32], [2.57, 1.48, 13.27], [0.0, 2.96, 13.72], [0.97, 1.42, 14.68], [3.42, 0.13, 14.68], [3.32, 2.9, 14.68], [0.0, 0.0, 15.49], [2.57, 1.48, 16.15], [-0.74, 1.29, 16.99], [1.82, 3.16, 16.99], [1.49, 0.0, 16.99], [0.0, 2.96, 17.82], [0.0, 0.0, 18.49], [-1.6, 3.02, 19.3], [0.85, 4.32, 19.3], [0.75, 1.55, 19.3], [2.57, 1.48, 20.25], [0.0, 2.96, 20.7], [4.17, 1.42, 21.66], [1.72, 0.13, 21.66], [1.82, 2.9, 21.66], [2.57, 4.45, 22.47], [2.57, 1.48, 23.13], [3.3, 3.16, 23.97], [0.75, 1.28, 23.97], [3.65, 0.01, 23.97], [0.0, 2.97, 24.81], [0.0, 0.0, 25.48], [1.57, 3.02, 26.26], [-0.84, 4.3, 26.27], [-0.73, 1.57, 26.27], [2.57, 1.48, 27.15], [2.57, 1.49, 40.54], [0.0, 0.0, 39.57], [0.0, 2.97, 38.6], [2.57, 1.48, 37.23], [0.0, 0.0, 36.13], [0.0, 2.97, 34.97], [2.57, 1.48, 33.85], [-0.0, 0.0, 32.75], [0.0, 2.97, 31.59], [2.56, 1.49, 30.44], [0.0, 0.0, 29.28], [0.0, 2.97, 28.09]], "largest_force_eV_per_A": 0.022}, "run_times": ["structure search with the learned potential PET-MAD and D3 (57 atoms): 164 s on 16 vCPUs (AMD EPYC).", "r²SCAN+rVV10 potentials and edges of a bulk crystal in our DFT code (30 atoms): 8 s on 16 vCPUs (AMD EPYC).", "HSE06 band edges of a bulk crystal in our DFT code (30 atoms): 26 s on 60 vCPUs (AMD EPYC).", "r²SCAN+rVV10 relaxation of a slab in our DFT code, 5 runs (12 to 57 atoms): 26 to 404 s each on 16 vCPUs (AMD EPYC, Intel Xeon).", "r²SCAN+rVV10 single point of a slab in our DFT code, 5 runs (12 to 57 atoms): 16 to 211 s each on 16 vCPUs (AMD EPYC, Intel Xeon)."]}